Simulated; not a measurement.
{"series": "Clusters of 3 atoms on bare AlN(10-10)", "what_changes": "the metal", "about": "These values are gathered from the members' own records, and the series may have further members that aren't given here. A pair of members is compared in the methods that have both. The methods disagree on it if two put it in opposite orders, each by more than any stated margin, and it's otherwise too close to tell if one is within that margin. Signs are counted likewise. A percentage is null where the mean size is within the margin. Agreement between methods doesn't show that they're right.", "quantities": [{"quantity": "heaped less flat, for the whole cluster (positive if flat is lower), in eV", "methods_and_checks": ["Slab DFT in our DFT code, on the lowest flat and heaped clusters that a search with learned potentials and DFT found. Each semilocal method relaxed those, and any hybrid's or VASP's values are single points. A positive binding is a gain. One that breaks or much stretches a bond of the slab counts as reacted, and is used only where no other was found, or where most clusters react. A cluster is heaped if an atom sits on top of others, or stands over 1.2 Å above one and clearly further from the slab, so an upright one counts. Any other is called flat, and can be tilted, puckered or even three-dimensional. Either may be a saddle. This method missed our own marks against measurements. In r²SCAN+rVV10, dimers' binding on metals had a median error of 47% (0.09 eV; always guessing the measured median gives 34%), too strong in 6 of 14, with the right sign in 10 of 11 changes over 0.1 eV. Lone atoms' binding, nearly all on metals, had a median error of 26% (0.53 eV; always guessing the measured median gives 15%), too strong in 21 of 26, with the right sign in 48 of 62 changes over 0.1 eV. Whether the flat cluster of six is the lower gave the observed wetting in 50 of 59 pairs, and wrongly said 'wets' in 9 and 'does not wet' in 0, while guessing that metals alone are wetted gets 50. No nitride, silica or passivated face was among these. The search can miss a form's lowest cluster, and the slab, its mesh or a sheet's cell can be too small. A search of twice the effort from another seed, on 25 random pairs whose surface mostly stays intact, ended over 0.1 eV lower for 8 of 129 structures and as much higher for 1 (by at most 1.2 eV, or 11% of that one's binding against free atoms). It found 6 forms that the first hadn't, and missed 3. With a denser mesh (and a metal one layer thicker) or a wider sheet, the binding per atom of 12 clusters of four against free atoms moved by at most 0.09 eV (2%). Heaped less flat moved by at most 0.11 eV (10% of its mean size), but for one case whose new search missed the lowest heap, by 2.0 eV."], "members": [{"member": "Ag", "r²SCAN+rVV10": 0.89, "PBEsol": 0.85, "rev-vdW-DF2": 0.74}, {"member": "Au", "r²SCAN+rVV10": 0.64, "PBEsol": 0.53, "rev-vdW-DF2": 0.58}, {"member": "Bi", "r²SCAN+rVV10": 1.32, "PBEsol": 1.42, "rev-vdW-DF2": 1.32}, {"member": "Co", "note": "In PBEsol and rev-vdW-DF2 its lone adatom is another, from a wider search.", "r²SCAN+rVV10": 1.36, "PBEsol": 1.64, "rev-vdW-DF2": 1.46}, {"member": "Cu", "r²SCAN+rVV10": 1.12, "PBEsol": 1.14, "rev-vdW-DF2": 0.97}, {"member": "Fe", "note": "In PBEsol and rev-vdW-DF2 its lone adatom is another, from a wider search.", "r²SCAN+rVV10": 1.15, "PBEsol": 1.11, "rev-vdW-DF2": 1.05}, {"member": "In", "note": "Its own record lists doubts.", "r²SCAN+rVV10": 1.04, "PBEsol": 0.96}, {"member": "Ir", "r²SCAN+rVV10": 1.13, "PBEsol": 1.51, "rev-vdW-DF2": 1.38}, {"member": "Mg", "note": "Its own record lists doubts.", "r²SCAN+rVV10": 0.17, "PBEsol": 0.17, "rev-vdW-DF2": 0.19}, {"member": "Mn", "note": "Its flat form's atoms differ in height by 0.9 Å, so that form isn't a level layer. Its own record lists doubts.", "r²SCAN+rVV10": 0.17, "PBEsol": 0.48, "rev-vdW-DF2": 0.45}, {"member": "Mo", "r²SCAN+rVV10": 1.22, "PBEsol": 1.22, "rev-vdW-DF2": 1.23}, {"member": "Nb", "note": "Its flat form's atoms differ in height by 1.0 Å, so that form isn't a level layer. In PBEsol and rev-vdW-DF2 its lone adatom is another, from a wider search. Its own record lists doubts.", "r²SCAN+rVV10": 1.67, "PBEsol": 1.64, "rev-vdW-DF2": 1.48}, {"member": "Ni", "note": "In rev-vdW-DF2 its lone adatom is another, from a wider search. Its own record lists doubts.", "r²SCAN+rVV10": 0.9}, {"member": "Pd", "note": "Its own record lists doubts.", "r²SCAN+rVV10": 1.32, "PBEsol": 1.39, "rev-vdW-DF2": 1.24}, {"member": "Pt", "note": "Its own record lists doubts.", "r²SCAN+rVV10": 0.86, "PBEsol": 0.83, "rev-vdW-DF2": 0.84}, {"member": "Re", "note": "In PBEsol and rev-vdW-DF2 its lone adatom is another, from a wider search. Its own record lists doubts.", "r²SCAN+rVV10": 0.58, "rev-vdW-DF2": 0.52}, {"member": "Ru", "note": "Its flat form's atoms differ in height by 1.0 Å, so that form isn't a level layer.", "r²SCAN+rVV10": 0.62, "PBEsol": 0.68, "rev-vdW-DF2": 0.61}, {"member": "Sb", "r²SCAN+rVV10": 1.33, "PBEsol": 1.43, "rev-vdW-DF2": 1.32}, {"member": "Sn", "note": "Its own record lists doubts.", "r²SCAN+rVV10": 1.25, "PBEsol": 1.21, "rev-vdW-DF2": 1.21}, {"member": "Ta", "note": "Its flat form's atoms differ in height by 1.0 Å, so that form isn't a level layer. Its own record lists doubts.", "r²SCAN+rVV10": 1.86, "PBEsol": 1.83, "rev-vdW-DF2": 1.59}, {"member": "W", "r²SCAN+rVV10": 1.38, "PBEsol": 1.18, "rev-vdW-DF2": 1.15}, {"member": "Zn", "note": "Its flat form's atoms differ in height by 1.1 Å, so that form isn't a level layer.", "r²SCAN+rVV10": 0.37, "PBEsol": 0.29, "rev-vdW-DF2": 0.3}], "agreement": {"margin": 0.05, "all methods": {"on_each_member's_sign": {"agree": 21, "disagree": 0}, "on_each_pair's_order": {"agree": 177, "disagree": 11, "too_close_to_tell": 21}}, "PBEsol against r²SCAN+rVV10": {"on_each_member's_sign": {"agree": 20, "disagree": 0}, "on_each_pair's_order": {"agree": 161, "disagree": 9, "too_close_to_tell": 20}, "mean_difference": 0.032, "mean_absolute_difference_as_percent_of_the_mean_size": 9.6, "mean_absolute_difference_in_changes_between_members_as_percent_of_their_mean_size": 30.0}, "rev-vdW-DF2 against r²SCAN+rVV10": {"on_each_member's_sign": {"agree": 20, "disagree": 0}, "on_each_pair's_order": {"agree": 160, "disagree": 11, "too_close_to_tell": 19}, "mean_difference": -0.039, "mean_absolute_difference_as_percent_of_the_mean_size": 10.3, "mean_absolute_difference_in_changes_between_members_as_percent_of_their_mean_size": 28.1}}}, {"quantity": "binding per atom, against lone adatoms, in eV", "methods_and_checks": ["Slab DFT in our DFT code, on the lowest flat and heaped clusters that a search with learned potentials and DFT found. Each semilocal method relaxed those, and any hybrid's or VASP's values are single points. A positive binding is a gain. One that breaks or much stretches a bond of the slab counts as reacted, and is used only where no other was found, or where most clusters react. A cluster is heaped if an atom sits on top of others, or stands over 1.2 Å above one and clearly further from the slab, so an upright one counts. Any other is called flat, and can be tilted, puckered or even three-dimensional. Either may be a saddle. This method missed our own marks against measurements. In r²SCAN+rVV10, dimers' binding on metals had a median error of 47% (0.09 eV; always guessing the measured median gives 34%), too strong in 6 of 14, with the right sign in 10 of 11 changes over 0.1 eV. Lone atoms' binding, nearly all on metals, had a median error of 26% (0.53 eV; always guessing the measured median gives 15%), too strong in 21 of 26, with the right sign in 48 of 62 changes over 0.1 eV. Whether the flat cluster of six is the lower gave the observed wetting in 50 of 59 pairs, and wrongly said 'wets' in 9 and 'does not wet' in 0, while guessing that metals alone are wetted gets 50. No nitride, silica or passivated face was among these. The search can miss a form's lowest cluster, and the slab, its mesh or a sheet's cell can be too small. A search of twice the effort from another seed, on 25 random pairs whose surface mostly stays intact, ended over 0.1 eV lower for 8 of 129 structures and as much higher for 1 (by at most 1.2 eV, or 11% of that one's binding against free atoms). It found 6 forms that the first hadn't, and missed 3. With a denser mesh (and a metal one layer thicker) or a wider sheet, the binding per atom of 12 clusters of four against free atoms moved by at most 0.09 eV (2%). Heaped less flat moved by at most 0.11 eV (10% of its mean size), but for one case whose new search missed the lowest heap, by 2.0 eV."], "members": [{"member": "Ag", "r²SCAN+rVV10": 0.59, "PBEsol": 0.66, "rev-vdW-DF2": 0.57}, {"member": "Au", "r²SCAN+rVV10": 0.61, "PBEsol": 0.68, "rev-vdW-DF2": 0.61}, {"member": "Bi", "r²SCAN+rVV10": 0.64, "PBEsol": 0.77, "rev-vdW-DF2": 0.69}, {"member": "Co", "note": "In PBEsol and rev-vdW-DF2 its lone adatom is another, from a wider search.", "r²SCAN+rVV10": 0.63, "PBEsol": 0.81, "rev-vdW-DF2": 0.84}, {"member": "Cu", "r²SCAN+rVV10": 0.58, "PBEsol": 0.68, "rev-vdW-DF2": 0.59}, {"member": "Fe", "note": "In PBEsol and rev-vdW-DF2 its lone adatom is another, from a wider search.", "r²SCAN+rVV10": 0.55, "PBEsol": 0.85, "rev-vdW-DF2": 0.83}, {"member": "In", "note": "Its own record lists doubts.", "r²SCAN+rVV10": 0.27, "PBEsol": 0.38, "rev-vdW-DF2": 0.28}, {"member": "Ir", "r²SCAN+rVV10": 1.42, "PBEsol": 1.47, "rev-vdW-DF2": 1.47}, {"member": "Mg", "note": "Its own record lists doubts.", "r²SCAN+rVV10": 0.06, "PBEsol": 0.02, "rev-vdW-DF2": -0.02}, {"member": "Mn", "note": "Its flat form's atoms differ in height by 0.9 Å, so that form isn't a level layer. Its own record lists doubts.", "r²SCAN+rVV10": 0.18, "PBEsol": 0.48, "rev-vdW-DF2": 0.33}, {"member": "Mo", "r²SCAN+rVV10": 1.36, "PBEsol": 1.7, "rev-vdW-DF2": 1.66}, {"member": "Nb", "note": "Its flat form's atoms differ in height by 1.0 Å, so that form isn't a level layer. In PBEsol and rev-vdW-DF2 its lone adatom is another, from a wider search. Its own record lists doubts.", "r²SCAN+rVV10": 1.17, "PBEsol": 1.38, "rev-vdW-DF2": 1.29}, {"member": "Ni", "note": "In rev-vdW-DF2 its lone adatom is another, from a wider search. Its own record lists doubts.", "r²SCAN+rVV10": 0.7, "PBEsol": 0.76, "rev-vdW-DF2": 0.66}, {"member": "Pd", "note": "Its own record lists doubts.", "r²SCAN+rVV10": 0.31, "PBEsol": 0.3, "rev-vdW-DF2": 0.22}, {"member": "Pt", "note": "Its own record lists doubts.", "r²SCAN+rVV10": 0.55, "PBEsol": 0.57, "rev-vdW-DF2": 0.47}, {"member": "Re", "note": "In PBEsol and rev-vdW-DF2 its lone adatom is another, from a wider search. Its own record lists doubts.", "r²SCAN+rVV10": 2.0, "PBEsol": 2.06, "rev-vdW-DF2": 2.06}, {"member": "Rh", "r²SCAN+rVV10": 0.64, "PBEsol": 0.74, "rev-vdW-DF2": 0.76}, {"member": "Ru", "note": "Its flat form's atoms differ in height by 1.0 Å, so that form isn't a level layer.", "r²SCAN+rVV10": 1.11, "PBEsol": 0.89, "rev-vdW-DF2": 0.91}, {"member": "Sb", "r²SCAN+rVV10": 0.7, "PBEsol": 0.82, "rev-vdW-DF2": 0.73}, {"member": "Sn", "note": "Its own record lists doubts.", "r²SCAN+rVV10": 0.51, "PBEsol": 0.47, "rev-vdW-DF2": 0.45}, {"member": "Ta", "note": "Its flat form's atoms differ in height by 1.0 Å, so that form isn't a level layer. Its own record lists doubts.", "r²SCAN+rVV10": 1.25}, {"member": "Ti", "note": "Its flat form's atoms differ in height by 1.2 Å, so that form isn't a level layer. Its own record lists doubts.", "r²SCAN+rVV10": 0.29, "PBEsol": 0.48, "rev-vdW-DF2": 0.43}, {"member": "W", "r²SCAN+rVV10": 1.87, "PBEsol": 2.03, "rev-vdW-DF2": 2.02}, {"member": "Zn", "note": "Its flat form's atoms differ in height by 1.1 Å, so that form isn't a level layer.", "r²SCAN+rVV10": 0.05, "PBEsol": 0.05, "rev-vdW-DF2": 0.03}], "agreement": {"margin": 0.04, "all methods": {"on_each_member's_sign": {"agree": 21, "disagree": 0, "too_close_to_tell": 2}, "on_each_pair's_order": {"agree": 210, "disagree": 11, "too_close_to_tell": 32}}, "PBEsol against r²SCAN+rVV10": {"on_each_member's_sign": {"agree": 22, "disagree": 0, "too_close_to_tell": 1}, "on_each_pair's_order": {"agree": 213, "disagree": 8, "too_close_to_tell": 32}, "mean_difference": 0.0983, "mean_absolute_difference_as_percent_of_the_mean_size": 17.2, "mean_absolute_difference_in_changes_between_members_as_percent_of_their_mean_size": 24.6}, "rev-vdW-DF2 against r²SCAN+rVV10": {"on_each_member's_sign": {"agree": 21, "disagree": 0, "too_close_to_tell": 2}, "on_each_pair's_order": {"agree": 213, "disagree": 11, "too_close_to_tell": 29}, "mean_difference": 0.0474, "mean_absolute_difference_as_percent_of_the_mean_size": 13.5, "mean_absolute_difference_in_changes_between_members_as_percent_of_their_mean_size": 24.5}}}, {"quantity": "energy per atom over the bulk metal, in eV", "methods_and_checks": ["Slab DFT in our DFT code, on the lowest flat and heaped clusters that a search with learned potentials and DFT found. Each semilocal method relaxed those, and any hybrid's or VASP's values are single points. A positive binding is a gain. One that breaks or much stretches a bond of the slab counts as reacted, and is used only where no other was found, or where most clusters react. A cluster is heaped if an atom sits on top of others, or stands over 1.2 Å above one and clearly further from the slab, so an upright one counts. Any other is called flat, and can be tilted, puckered or even three-dimensional. Either may be a saddle. This method missed our own marks against measurements. In r²SCAN+rVV10, dimers' binding on metals had a median error of 47% (0.09 eV; always guessing the measured median gives 34%), too strong in 6 of 14, with the right sign in 10 of 11 changes over 0.1 eV. Lone atoms' binding, nearly all on metals, had a median error of 26% (0.53 eV; always guessing the measured median gives 15%), too strong in 21 of 26, with the right sign in 48 of 62 changes over 0.1 eV. Whether the flat cluster of six is the lower gave the observed wetting in 50 of 59 pairs, and wrongly said 'wets' in 9 and 'does not wet' in 0, while guessing that metals alone are wetted gets 50. No nitride, silica or passivated face was among these. The search can miss a form's lowest cluster, and the slab, its mesh or a sheet's cell can be too small. A search of twice the effort from another seed, on 25 random pairs whose surface mostly stays intact, ended over 0.1 eV lower for 8 of 129 structures and as much higher for 1 (by at most 1.2 eV, or 11% of that one's binding against free atoms). It found 6 forms that the first hadn't, and missed 3. With a denser mesh (and a metal one layer thicker) or a wider sheet, the binding per atom of 12 clusters of four against free atoms moved by at most 0.09 eV (2%). Heaped less flat moved by at most 0.11 eV (10% of its mean size), but for one case whose new search missed the lowest heap, by 2.0 eV."], "members": [{"member": "Ag", "r²SCAN+rVV10": 0.91, "PBEsol": 0.85, "rev-vdW-DF2": 0.75}, {"member": "Au", "r²SCAN+rVV10": 0.78, "PBEsol": 0.76, "rev-vdW-DF2": 0.62}, {"member": "Co", "note": "In PBEsol and rev-vdW-DF2 its lone adatom is another, from a wider search.", "r²SCAN+rVV10": 1.54, "PBEsol": 1.69, "rev-vdW-DF2": 1.53}, {"member": "Cu", "r²SCAN+rVV10": 1.06, "PBEsol": 1.01, "rev-vdW-DF2": 0.87}, {"member": "Fe", "note": "In PBEsol and rev-vdW-DF2 its lone adatom is another, from a wider search.", "r²SCAN+rVV10": 1.61, "PBEsol": 1.85, "rev-vdW-DF2": 1.66}, {"member": "Ir", "r²SCAN+rVV10": 2.31, "PBEsol": 2.39, "rev-vdW-DF2": 2.19}, {"member": "Mg", "note": "Its own record lists doubts.", "r²SCAN+rVV10": 0.22, "PBEsol": 0.26, "rev-vdW-DF2": 0.07}, {"member": "Mo", "r²SCAN+rVV10": 2.44, "PBEsol": 2.48, "rev-vdW-DF2": 2.34}, {"member": "Nb", "note": "Its flat form's atoms differ in height by 1.0 Å, so that form isn't a level layer. In PBEsol and rev-vdW-DF2 its lone adatom is another, from a wider search. Its own record lists doubts.", "r²SCAN+rVV10": 1.86, "PBEsol": 1.94, "rev-vdW-DF2": 1.88}, {"member": "Ni", "note": "In rev-vdW-DF2 its lone adatom is another, from a wider search. Its own record lists doubts.", "r²SCAN+rVV10": 1.31, "PBEsol": 1.36, "rev-vdW-DF2": 1.21}, {"member": "Pd", "note": "Its own record lists doubts.", "r²SCAN+rVV10": 1.08, "PBEsol": 1.08, "rev-vdW-DF2": 0.97}, {"member": "Pt", "note": "Its own record lists doubts.", "r²SCAN+rVV10": 1.33, "PBEsol": 1.38, "rev-vdW-DF2": 1.22}, {"member": "Re", "note": "In PBEsol and rev-vdW-DF2 its lone adatom is another, from a wider search. Its own record lists doubts.", "r²SCAN+rVV10": 3.23, "PBEsol": 3.32, "rev-vdW-DF2": 3.13}, {"member": "Rh", "r²SCAN+rVV10": 1.78, "PBEsol": 1.85, "rev-vdW-DF2": 1.68}, {"member": "Ru", "note": "Its flat form's atoms differ in height by 1.0 Å, so that form isn't a level layer.", "r²SCAN+rVV10": 2.52, "PBEsol": 2.88, "rev-vdW-DF2": 2.68}, {"member": "Ta", "note": "Its flat form's atoms differ in height by 1.0 Å, so that form isn't a level layer. Its own record lists doubts.", "r²SCAN+rVV10": 2.41, "PBEsol": 2.42, "rev-vdW-DF2": 2.33}, {"member": "Ti", "note": "Its flat form's atoms differ in height by 1.2 Å, so that form isn't a level layer. Its own record lists doubts.", "r²SCAN+rVV10": 0.93, "PBEsol": 0.99, "rev-vdW-DF2": 0.91}, {"member": "W", "r²SCAN+rVV10": 3.2, "PBEsol": 3.15, "rev-vdW-DF2": 2.96}, {"member": "Zn", "note": "Its flat form's atoms differ in height by 1.1 Å, so that form isn't a level layer.", "r²SCAN+rVV10": 0.56, "PBEsol": 0.56, "rev-vdW-DF2": 0.33}], "agreement": {"margin": 0.04, "all methods": {"on_each_member's_sign": {"agree": 19, "disagree": 0}, "on_each_pair's_order": {"agree": 163, "disagree": 0, "too_close_to_tell": 8}}, "PBEsol against r²SCAN+rVV10": {"on_each_member's_sign": {"agree": 19, "disagree": 0}, "on_each_pair's_order": {"agree": 163, "disagree": 0, "too_close_to_tell": 8}, "mean_difference": 0.06, "mean_absolute_difference_as_percent_of_the_mean_size": 4.8, "mean_absolute_difference_in_changes_between_members_as_percent_of_their_mean_size": 10.7}, "rev-vdW-DF2 against r²SCAN+rVV10": {"on_each_member's_sign": {"agree": 19, "disagree": 0}, "on_each_pair's_order": {"agree": 164, "disagree": 0, "too_close_to_tell": 7}, "mean_difference": -0.0921, "mean_absolute_difference_as_percent_of_the_mean_size": 7.1, "mean_absolute_difference_in_changes_between_members_as_percent_of_their_mean_size": 10.8}}}]}